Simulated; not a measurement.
{"series": "Ordered monolayers: R = benzyl; bare Pt(111); 5.00 molecules per nm²", "what_changes": "the head", "about": "These values are gathered from the members' own records, and the series may have further members that aren't given here. A pair of members is compared in the methods that have both. The methods disagree on it if two put it in opposite orders, each by more than any stated margin, and it's otherwise too close to tell if one is within that margin. Signs are counted likewise. A percentage is null where the mean size is within the margin. Agreement between methods doesn't show that they're right.", "quantities": [{"quantity": "the energy of the equation, per molecule, in eV", "methods_and_checks": ["Plane-wave PAW DFT in VASP 6.6.1, at 0 K with no vibrations. rev-vdW-DF2 relaxed the structures, and r²SCAN+rVV10, optB88-vdW and BEEF-vdW are single points on those. These calculations missed our marks against measured monolayers, as their changes of work function are off by 69 to 87%, mostly too negative, and their energies are unchecked. A second, harder search of 55 random layers found a packing over 0.1 eV lower for 3 of them, by up to 0.3 eV (16%). It moved their changes of work function, which depend strongly on the packing, by about 0.14 eV (12%) on average, and by up to 1.6 eV."], "members": [{"member": "R–COOH → RCOO* + ½ H₂", "note": "This layer is overcrowded: in rev-vdW-DF2 that of 3.75 per nm², at -0.85 eV a molecule, is lower even per area.", "rev-vdW-DF2": -0.53, "r²SCAN+rVV10": -0.75, "optB88-vdW": -0.77, "BEEF-vdW": 0.09}, {"member": "R–PO(OH)₂ → RPO₃H* + ½ H₂", "note": "This layer is overcrowded: in rev-vdW-DF2 that of 4.28 per nm², at -1.08 eV a molecule, is lower even per area.", "rev-vdW-DF2": -0.91, "r²SCAN+rVV10": -1.15, "optB88-vdW": -1.17, "BEEF-vdW": -0.11}, {"member": "R–SH → RS* + ½ H₂", "rev-vdW-DF2": -1.83, "r²SCAN+rVV10": -2.03, "optB88-vdW": -1.92, "BEEF-vdW": -1.2}], "agreement": {"margin": 0.1, "all methods": {"on_each_member's_sign": {"agree": 2, "disagree": 0, "too_close_to_tell": 1}, "on_each_pair's_order": {"agree": 3, "disagree": 0}}, "r²SCAN+rVV10 against rev-vdW-DF2": {"on_each_member's_sign": {"agree": 3, "disagree": 0}, "on_each_pair's_order": {"agree": 3, "disagree": 0}, "mean_difference": -0.22, "mean_absolute_difference_as_percent_of_the_mean_size": 20.2, "mean_absolute_difference_in_changes_between_members_as_percent_of_their_mean_size": 3.1}, "optB88-vdW against rev-vdW-DF2": {"on_each_member's_sign": {"agree": 3, "disagree": 0}, "on_each_pair's_order": {"agree": 3, "disagree": 0}, "mean_difference": -0.197, "mean_absolute_difference_as_percent_of_the_mean_size": 18.0, "mean_absolute_difference_in_changes_between_members_as_percent_of_their_mean_size": 13.1}, "BEEF-vdW against rev-vdW-DF2": {"on_each_member's_sign": {"agree": 2, "disagree": 0, "too_close_to_tell": 1}, "on_each_pair's_order": {"agree": 3, "disagree": 0}, "mean_difference": 0.683, "mean_absolute_difference_as_percent_of_the_mean_size": 62.7, "mean_absolute_difference_in_changes_between_members_as_percent_of_their_mean_size": 13.8}}}, {"quantity": "the change of work function, in eV", "methods_and_checks": ["Plane-wave PAW DFT in VASP 6.6.1, at 0 K with no vibrations. rev-vdW-DF2 relaxed the structures, and r²SCAN+rVV10, optB88-vdW and BEEF-vdW are single points on those. These calculations missed our marks against measured monolayers, as their changes of work function are off by 69 to 87%, mostly too negative, and their energies are unchecked. A second, harder search of 55 random layers found a packing over 0.1 eV lower for 3 of them, by up to 0.3 eV (16%). It moved their changes of work function, which depend strongly on the packing, by about 0.14 eV (12%) on average, and by up to 1.6 eV."], "members": [{"member": "R–COOH → RCOO* + ½ H₂", "note": "This layer is overcrowded: in rev-vdW-DF2 that of 3.75 per nm², at -0.85 eV a molecule, is lower even per area.", "rev-vdW-DF2": -1.96, "r²SCAN+rVV10": -1.94, "optB88-vdW": -1.9, "BEEF-vdW": -1.77}, {"member": "R–PO(OH)₂ → RPO₃H* + ½ H₂", "note": "This layer is overcrowded: in rev-vdW-DF2 that of 4.28 per nm², at -1.08 eV a molecule, is lower even per area.", "rev-vdW-DF2": -1.92, "r²SCAN+rVV10": -1.87, "optB88-vdW": -1.87, "BEEF-vdW": -1.73}, {"member": "R–SH → RS* + ½ H₂", "rev-vdW-DF2": -2.27, "r²SCAN+rVV10": -2.23, "optB88-vdW": -2.23, "BEEF-vdW": -2.11}], "agreement": {"margin": 0.3, "all methods": {"on_each_member's_sign": {"agree": 3, "disagree": 0}, "on_each_pair's_order": {"agree": 1, "disagree": 0, "too_close_to_tell": 2}}, "r²SCAN+rVV10 against rev-vdW-DF2": {"on_each_member's_sign": {"agree": 3, "disagree": 0}, "on_each_pair's_order": {"agree": 1, "disagree": 0, "too_close_to_tell": 2}, "mean_difference": 0.0367, "mean_absolute_difference_as_percent_of_the_mean_size": 1.8, "mean_absolute_difference_in_changes_between_members_as_percent_of_their_mean_size": null}, "optB88-vdW against rev-vdW-DF2": {"on_each_member's_sign": {"agree": 3, "disagree": 0}, "on_each_pair's_order": {"agree": 2, "disagree": 0, "too_close_to_tell": 1}, "mean_difference": 0.05, "mean_absolute_difference_as_percent_of_the_mean_size": 2.4, "mean_absolute_difference_in_changes_between_members_as_percent_of_their_mean_size": null}, "BEEF-vdW against rev-vdW-DF2": {"on_each_member's_sign": {"agree": 3, "disagree": 0}, "on_each_pair's_order": {"agree": 2, "disagree": 0, "too_close_to_tell": 1}, "mean_difference": 0.18, "mean_absolute_difference_as_percent_of_the_mean_size": 8.8, "mean_absolute_difference_in_changes_between_members_as_percent_of_their_mean_size": null}}}]}